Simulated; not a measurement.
{"formula": "Ba2BiO4", "space_group": "P1", "property": "orbital make-up of the electronic states", "method": {"name": "r²SCAN, with Löwdin's projections of the states", "program": "our DFT code", "known_error": "In our tests on 61 crystals, our DFT code and VASP agreed within 0.05 eV on a centre and 1 point on a share nine times in ten, but another choice of orbitals often changes a share by 10 to 60% of itself, and typically moves a centre by 0.1 eV, or by 0.3 for an early metal's d and 0.7 for a metal's p."}, "notes": ["Our DFT code projects the states on free atoms' orbitals, made orthogonal by Löwdin's method, and our own script averages over energy, so counts and shares are approximate.", "A shell's centre is the mean energy of the middle 80% of its filled states, over all its element's atoms, and its marks are the means around their 10% and 90% points. Its count includes its share of the bonds, so a formally empty shell has one too.", "What a shell has below the lowest energy that is counted, as in the 2s bands of N, O and F, is left out, so its count can be short.", "Energies are from the valence-band top, and states are counted down to −12 eV, or −17 for Ba 5p and Bi 6s. A shell may have gaps between its marks, so its centre is a mean and needn't be a level. Weight in a distant band can pull a mark far out, and the centre too.", "The shares of the highest filled and the lowest empty state are means over any states that are degenerate with them. Those within 0.3 eV can differ, since a flatter band nearby can outweigh that state.", "The rest of the states lies in shells that aren't named, such as most elements' outer s, or in no orbital, as between the atoms. Most metals' empty p shells aren't projected on, so their neighbours' counts and shares take in part of that weight.", "The empty d shell of Ba is projected on for the shares, and not for the counts.", "The d shell of Ba is wide enough to take in part of the neighbours' states, so its weight in the filled states can be too high.", "These states are calculated without spin–orbit coupling, which would split Ba 5p and Bi 6p, and could mix or swap the make-up of the band edges.", "The remaining notes are on the crystal's structure and ground state.", "The ground state's two gaps alone don't show whether spin–orbit coupling has inverted the bands."], "caution": "The crystal's structure or ground state is in some doubt; see the notes after the results.", "values": {"filled_shells": {"Ba 5p": {"electrons_per_atom": 5.9, "centre_eV": -12.43, "lower_mark_eV": -12.8, "upper_mark_eV": -11.7}, "Bi 6s": {"electrons_per_atom": 1.4, "centre_eV": -9.31, "lower_mark_eV": -11.5, "upper_mark_eV": -1.7}, "Bi 6p": {"electrons_per_atom": 1.2, "centre_eV": -4.93, "lower_mark_eV": -6.6, "upper_mark_eV": -3.3}, "O 2p": {"electrons_per_atom": 5.1, "centre_eV": -2.99, "lower_mark_eV": -5.1, "upper_mark_eV": -1.9}}, "shares_within_0.3_eV_of_the_valence_band_top_percent": {"O 2p": 68, "Bi 6s": 22, "Ba 5d": 4, "Bi 6p": 1, "the rest": 4}, "shares_within_0.3_eV_of_the_conduction_band_bottom_percent": {"O 2p": 51, "Bi 6s": 25, "Bi 6p": 12, "Ba 5d": 4, "the rest": 8}, "shares_of_the_highest_filled_state_percent": {"O 2p": 69, "Bi 6s": 23, "Ba 5d": 4, "the rest": 4}, "shares_of_the_lowest_empty_state_percent": {"O 2p": 51, "Bi 6s": 24, "Bi 6p": 12, "Ba 5d": 4, "the rest": 9}}, "structure": {"cell": {"a": 6.223, "b": 6.202, "c": 14.113, "alpha": 102.58, "beta": 102.72, "gamma": 90.15}, "sites": [["Ba", "1a", 0, 0, 0], ["Ba", "1a", 0.0765, 0.5949, 0.2049], ["Ba", "1a", 0.2571, 0.7192, 0.4988], ["Ba", "1a", 0.3608, 0.33, 0.7046], ["Ba", "1a", 0.4715, 0.4784, 0.9981], ["Ba", "1a", 0.6008, 0.0655, 0.2035], ["Ba", "1a", 0.7262, 0.2461, 0.4979], ["Ba", "1a", 0.8286, 0.8477, 0.7054], ["Bi", "1a", 0.1631, 0.1576, 0.3516], ["Bi", "1a", 0.413, 0.9102, 0.8515], ["Bi", "1a", 0.6667, 0.6575, 0.3515], ["Bi", "1a", 0.916, 0.408, 0.8518], ["O", "1a", 0.0535, 0.4441, 0.023], ["O", "1a", 0.0491, 0.0437, 0.1922], ["O", "1a", 0.1678, 0.1463, 0.8376], ["O", "1a", 0.1688, 0.6629, 0.84], ["O", "1a", 0.2688, 0.275, 0.5112], ["O", "1a", 0.3658, 0.8406, 0.6916], ["O", "1a", 0.3941, 0.3863, 0.3307], ["O", "1a", 0.4061, 0.9184, 0.3534], ["O", "1a", 0.4531, -0.003, 0.0111], ["O", "1a", 0.63, 0.6256, 0.1806], ["O", "1a", 0.6601, 0.1586, 0.8648], ["O", "1a", 0.6593, 0.6765, 0.8617], ["O", "1a", 0.7124, 0.6956, 0.5205], ["O", "1a", 0.7844, 0.2838, 0.683], ["O", "1a", 0.9218, 0.398, 0.3492], ["O", "1a", 0.9362, 0.9281, 0.3752]], "relaxed_in": "r²SCAN", "starting_structure": "a guess, made by putting other elements into another crystal's structure, and relaxing or resizing it with learned potentials"}, "ground_state": {"method": "r²SCAN", "program": "our DFT code", "energy_above_hull_meV_per_atom": 0, "magnetic_order": "none"}, "notes_on_the_results": {"notes": ["The highest energy at which Ba 5p holds most of the states is −11.93 eV, and the next band begins 0.40 eV above that.", "The remaining notes are on the crystal's structure and ground state.", "In r²SCAN, a gap as narrow as this crystal's is often half the real one, or less."]}, "run_times": {"this_property": ["Our DFT code, r²SCAN single point with density of states, 2 runs (28 atoms, 75 k-points, 405-point k-mesh for the density of states): 4.1 to 4.3 min each on 16 vCPUs (AMD EPYC).", "Of these, the runs added for the analysis of the shells (methods run: r²SCAN) used 65 vCPU-minutes.", "Of these, the runs added for the analysis of the band edges (methods run: r²SCAN) used 69 vCPU-minutes.", "A calculation may also rest on runs that weren't added for it."]}}